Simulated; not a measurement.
{"series": "Adsorption of single atoms on Si₀.₅Ge₀.₅(100)-(2×1), with one Cl on each dimer atom", "what_changes": "the element", "about": "These values are gathered from the members' own records, and the series may have further members that aren't given here. A pair of members is compared in the methods that have both. The methods disagree on it if two put it in opposite orders, each by more than any stated margin, and it's otherwise too close to tell if one is within that margin. Signs are counted likewise. A percentage is null where the mean size is within the margin. Agreement between methods doesn't show that they're right.", "quantities": [{"quantity": "adsorption energy, in eV", "methods_and_checks": ["Plane-wave PAW DFT, with one adsorbate in a periodic slab's cell. A learned potential proposed the poses, r²SCAN+rVV10 relaxed the best, and the other functionals took its lowest structure, which they relaxed again on metals and left as it was elsewhere, so another form may be lower in them. Each value is for the lowest structure found in which the adsorbate stays whole, counted from the clean slab and the free adsorbate, and is negative for binding. A member that reacted in every start, or in effect in its lowest structure, is missing. Reactions weren't searched for and no barrier was calculated, so a member with no remark on a lower product may be only metastable too. Members can also differ in their cell, as each one's coverage shows, and unlike surfaces in their slab's thickness and in how fully they're ended."], "members": [{"member": "H", "note": "0.8 per nm²; H bonded to the surface's Si at 1.49 Å, with 1 Ge–Si bond of the slab opened, reaching below the outermost atoms; its class is unchecked against measurements", "r²SCAN+rVV10": -1.52, "rev-vdW-DF2": -1.63, "RPBE-D3": -1.5, "HSE06-D3": -1.44, "ωB97M-V": -1.56}, {"member": "N", "note": "0.8 per nm²; N bonded to the surface's Si at 1.75 Å, with 1 Si–Si bond of the slab opened, reaching below the outermost atoms; its class is unchecked against measurements", "r²SCAN+rVV10": -4.62, "rev-vdW-DF2": -4.96, "RPBE-D3": -4.54, "HSE06-D3": -4.47, "ωB97M-V": -4.56}, {"member": "O", "note": "0.8 per nm²; O bonded to the surface's Si at 1.63 Å, with 1 Si–Si bond of the slab opened, reaching below the outermost atoms; its class is unchecked against measurements", "r²SCAN+rVV10": -6.55, "rev-vdW-DF2": -6.59, "RPBE-D3": -6.07, "HSE06-D3": -6.28, "ωB97M-V": -6.61}, {"member": "F", "note": "0.8 per nm²; F bonded to the surface's Si at 1.61 Å, with 1 Ge–Si bond of the slab opened, reaching below the outermost atoms; its class is unchecked against measurements", "r²SCAN+rVV10": -4.04, "rev-vdW-DF2": -4.16, "RPBE-D3": -3.79, "HSE06-D3": -3.79, "ωB97M-V": -4.0}, {"member": "Cl", "note": "0.8 per nm²; Cl bonded to the surface's Si at 2.06 Å, with 1 Ge–Si bond of the slab opened; its class is unchecked against measurements; its own record has a doubt", "r²SCAN+rVV10": -1.91, "rev-vdW-DF2": -1.9, "RPBE-D3": -1.63, "HSE06-D3": -1.87, "ωB97M-V": -1.85}], "agreement": {"margin": 0.05, "all methods": {"on_each_member's_sign": {"agree": 5, "disagree": 0}, "on_each_pair's_order": {"agree": 10, "disagree": 0}}, "rev-vdW-DF2 against r²SCAN+rVV10": {"on_each_member's_sign": {"agree": 5, "disagree": 0}, "on_each_pair's_order": {"agree": 10, "disagree": 0}, "mean_difference": -0.12, "mean_absolute_difference_as_percent_of_the_mean_size": 3.3, "mean_absolute_difference_in_changes_between_members_as_percent_of_their_mean_size": 6.1}, "RPBE-D3 against r²SCAN+rVV10": {"on_each_member's_sign": {"agree": 5, "disagree": 0}, "on_each_pair's_order": {"agree": 10, "disagree": 0}, "mean_difference": 0.222, "mean_absolute_difference_as_percent_of_the_mean_size": 6.0, "mean_absolute_difference_in_changes_between_members_as_percent_of_their_mean_size": 8.8}, "HSE06-D3 against r²SCAN+rVV10": {"on_each_member's_sign": {"agree": 5, "disagree": 0}, "on_each_pair's_order": {"agree": 10, "disagree": 0}, "mean_difference": 0.158, "mean_absolute_difference_as_percent_of_the_mean_size": 4.2, "mean_absolute_difference_in_changes_between_members_as_percent_of_their_mean_size": 4.9}, "ωB97M-V against r²SCAN+rVV10": {"on_each_member's_sign": {"agree": 5, "disagree": 0}, "on_each_pair's_order": {"agree": 10, "disagree": 0}, "mean_difference": 0.012, "mean_absolute_difference_as_percent_of_the_mean_size": 1.4, "mean_absolute_difference_in_changes_between_members_as_percent_of_their_mean_size": 2.7}}}]}